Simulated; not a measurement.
{"material": "P-43m Cu₃VS₄(110) on F-43m ZnTe(110)", "family": "junctions of semiconductors and insulators", "design": {"substrate": "ZnTe", "film": "Cu3VS4", "fit": 1}, "method": "One abrupt interface between two stoichiometric slabs in vacuum, at 0 K, with the film strained to the substrate. Indices are on the axes of each space group's standard setting. Each crystal was relaxed beforehand in r²SCAN+rVV10 in VASP. The learned potential PET-MAD ranked its faces and endings, and with D3 chose the arrangement, and but for magnetic metals and some other magnets set the film's thinning and inner displacements and each slab's far face, which DFT holds as they are. r²SCAN+rVV10 in our DFT code (PAW, 480 eV, dipole correction) relaxed up to 6 Å on each side of the interface, and the same atoms of each slab alone, for up to three pairs of endings. The values are those of the pair with the highest work of separation less the cost of its two cuts, which is the potential's less what the bare slabs gain in DFT. That pair's bare film is then compared, by its shape, with a table, made once beforehand, of the substrates that this library's calculations relaxed for the same cut of its face. Here the most like of them lies clearly above the lowest in a cell that tiles this one, of those with no more paired anions. So the film is also started from that lowest slab, strained to fit, and relaxed and run in the same way as the search's. It ends 0.21 J/m² lower, so the work of separation, the film's bare levels and the dipole are that film's. The field that carries the film's band edges to the interface in the joined cell is still fitted with the search's own film. Band edges are those of the unstrained bulk crystals in HSE06, plus any spin–orbit shift, lined up by the atoms' potentials in each slab's middle, and followed to the interface along any field there. The spin–orbit shifts of ZnTe and Cu₃VS₄ are from r²SCAN in VASP.", "check_against_measurements": {"summary": "The valence offsets were compared with published measurements on 103 pairs, whatever face was measured, and the conduction offsets on 40, many of them derived from measured gaps. They were 0.91 and 0.93 eV off (root mean square). Half of the valence offsets were within 0.38 eV, but 19 missed by over 1 eV, and the worst by 3.9 eV. Sorted afterwards, those with a face that is said to be made neutral by a partly filled plane, or with a warning of a field, did no better than predicting no change, and those with a gap of over 6 eV were about 1.2 eV off. The work and the dipole are unchecked. About a fifth of the library was added after this comparison: most of its magnets, ordered alloys and semimetals, every crystal of over 24 atoms, and those with Pr, Nd or a noble gas.", "properties": {"valence offset": {"bar": "missed, with a mean error in a change of 0.92 eV, against a bar of 0.35 and 1.76 for predicting no change", "least_change_taken_as_resolved": "0.95 eV"}, "conduction offset": {"bar": "missed, with a mean error in a change of 0.70 eV, against a bar of 0.35 and 1.42 for predicting no change", "least_change_taken_as_resolved": "0.95 eV"}}}, "known_limit": "Our DFT code often warns that a k-mesh, which is shifted off Γ, lacks the crystal's symmetry. For 107 bulk crystals with that warning, the HSE06 gaps were within 0.1 eV of VASP's. Its effect on the slabs is untested.", "warnings": ["Nothing tests how far the two crystals would react in time, or whether this interface could be grown. Other faces, endings or oxygen contents can give very different values."], "caution": "Some of these results are doubtful; see the notes after them.", "substrate": {"formula": "ZnTe", "space_group": "F-43m", "lattice_lengths_A": [6.085, 6.085, 6.085], "face": "(110)", "cells_in_the_ending": 1, "outer_planes_before_relaxing": "ZnTe, ZnTe at 2.2 Å", "on_the_relaxed_bare_face": "each element's outermost atom lies at a depth of 0.0 Å for Te and 0.7 Å for Zn", "hse06_gap_eV": 2.03, "r2scan_rvv10_gap_without_spin_orbit_coupling_eV": 1.83, "spin_orbit_coupling_included": true, "bare_ionisation_energy_eV": 5.37, "bare_electron_affinity_eV": 3.34}, "film": {"formula": "Cu3VS4", "space_group": "P-43m", "lattice_lengths_A": [5.342, 5.342, 5.342], "face": "(110)", "cells_in_the_ending": 1, "outer_planes_before_relaxing": "CuS, CuVS₂ at 1.9 Å (the cut goes through a plane of Cu₂S₂, and leaves it partly filled, with CuS)", "on_the_relaxed_bare_face": "each element's outermost atom lies at a depth of 0.0 Å for S, 1.7 Å for V and 1.7 Å for Cu", "note": "The lattice lengths are the unstrained crystal's, and the bare levels the strained film's.", "hse06_gap_eV": 2.0, "r2scan_rvv10_gap_without_spin_orbit_coupling_eV": 1.19, "spin_orbit_coupling_included": true, "bare_ionisation_energy_eV": 7.13, "bare_electron_affinity_eV": 5.13}, "fit": "2 cells of Cu₃VS₄(110) on 3 of ZnTe(110), with [1-10] along [1-1-2], in 78.6 Å² and 150 atoms; the film is strained by −1.4% and −1.4% in the plane and +1.1% along its normal", "values": {"valence_offset_eV": null, "conduction_offset_eV": null, "work_of_separation_J_per_m2": 0.41, "shortest_distance_across_A": 2.37, "interface_dipole_eV": null, "alignment": null}, "standard_errors": {}, "definitions": {"valence_offset_eV": "The film's valence edge less the substrate's.", "conduction_offset_eV": "The film's conduction edge less the substrate's.", "work_of_separation_J_per_m2": "The energy to part the interface into two relaxed slabs, with the film still strained.", "shortest_distance_across_A": "The shortest distance between an atom of the substrate and one of the film.", "interface_dipole_eV": "How far joining raises the film's levels against the substrate's, from where a common vacuum level puts them."}, "search": ["the learned potential PET-MAD, with D3's dispersion, relaxed 32 placings, and has a work of separation of 0.67 J/m² for this one, against its own bare slabs", "ZnTe ends, before relaxing and in one cell of its face, in ZnTe, ZnTe at 2.2 Å", "Cu₃VS₄ ends, before relaxing and in one cell of its face, in CuS, CuVS₂ at 1.9 Å (the cut goes through a plane of Cu₂S₂, and leaves it partly filled, with CuS)"], "other_endings": [], "bonding": "shortest distance across 2.37 Å (S–Zn, the film's atom first); contacts within 1.17 times their covalent radii and 0.7 Å of both atoms' shortest: S–Zn 2.5 per nm² at 2.37–2.51 Å, Cu–Zn 1.3 per nm² at 2.49 Å, Cu–Te 3.8 per nm² at 2.50–2.84 Å", "structure": {"cell_A": [[4.303, 6.085, 0.0], [-8.606, 6.085, 0.0], [0.0, 0.0, 56.0]], "symbols": "Zn Te Zn Te Zn Te Zn Te Zn Te Zn Te Zn Te Zn Te Zn Te Zn Te Zn Te Zn Te Zn Te Zn Te Zn Te Zn Te Zn Te Zn Te Zn Te Zn Te Zn Te Zn Te Zn Te Zn Te Zn Te Zn Te Zn Te Cu S Cu V S S S Cu Cu S Cu V S S S Cu Cu S Cu V S S S Cu Cu S Cu V S S S Cu Cu S Cu V S S S Cu Cu S Cu V S S S Cu Cu S Cu V S S S Cu Cu S Cu V S S S Cu Cu S Cu V S S S Cu Cu S Cu V S S S Cu Cu S Cu V S S S Cu Cu S Cu V S S S Cu", "substrate_atoms": 54, "positions_from_the_learned_potential_A": [[-4.31, 5.62, 7.76], [-2.15, 10.49, 7.03], [-2.15, 9.14, 9.29], [-4.31, 7.61, 9.4], [-4.3, 12.16, 11.55], [-2.15, 10.63, 11.5], [-2.15, 9.13, 13.67], [-4.3, 7.61, 13.67], [-4.3, 6.09, 15.82], [-2.15, 10.65, 15.82], [-2.15, 9.13, 17.97], [-4.3, 7.61, 17.97], [-4.33, 6.09, 20.14], [-2.16, 10.61, 20.17], [-2.3, 9.19, 22.42], [-4.34, 7.5, 22.38], [-4.3, 5.71, 24.38], [-2.35, 10.56, 24.71], [-4.31, 11.7, 7.76], [2.15, 4.4, 7.03], [2.15, 3.06, 9.29], [-0.0, 1.53, 9.4], [0.0, 6.07, 11.55], [2.15, 4.55, 11.5], [-6.45, 9.13, 13.67], [-0.0, 1.52, 13.67], [0.0, 0.0, 15.82], [2.15, 4.56, 15.82], [2.15, 3.04, 17.97], [-0.0, 1.52, 17.97], [-8.56, 6.08, 20.11], [2.17, 4.59, 20.11], [-6.36, 9.21, 22.3], [0.12, 1.55, 22.25], [0.08, 0.35, 24.59], [2.32, 4.74, 24.41], [-0.01, 5.62, 7.76], [-2.15, 4.4, 7.03], [-2.15, 3.06, 9.29], [-0.0, 7.61, 9.4], [-4.3, 6.07, 11.55], [-2.15, 4.55, 11.5], [-2.15, 3.04, 13.67], [0.0, 7.61, 13.67], [-0.0, 6.09, 15.82], [-2.15, 4.56, 15.82], [-2.15, 3.04, 17.97], [-0.0, 7.61, 17.97], [-0.01, 6.08, 20.1], [-2.16, 4.58, 20.06], [-2.08, 2.94, 22.1], [-0.07, 7.72, 22.17], [-0.03, 5.75, 23.76], [-2.1, 4.27, 24.28], [-1.33, 2.19, 48.59], [2.72, 6.14, 48.97], [-0.51, 8.33, 47.16], [1.62, 6.78, 47.14], [-2.65, 2.98, 47.05], [-0.4, 6.05, 47.17], [2.65, 6.03, 45.34], [0.5, 5.29, 45.23], [-1.6, 2.2, 45.19], [0.52, 3.02, 45.09], [-2.67, 5.26, 43.29], [-0.51, 3.74, 43.29], [-0.5, 5.95, 43.29], [-2.59, 3.0, 43.29], [0.52, 3.01, 41.48], [-1.61, 2.24, 41.38], [0.55, 5.28, 41.38], [2.67, 6.06, 41.28], [-0.51, 8.3, 39.47], [1.64, 6.79, 39.47], [-2.66, 2.91, 39.47], [-0.43, 6.04, 39.47], [2.67, 6.05, 37.66], [0.54, 5.28, 37.56], [-1.6, 2.23, 37.56], [0.52, 3.02, 37.46], [-2.67, 5.26, 35.65], [-0.51, 3.74, 35.65], [-0.5, 5.95, 35.65], [-2.59, 3.0, 35.65], [0.52, 3.01, 33.84], [-1.61, 2.24, 33.74], [0.55, 5.28, 33.74], [2.67, 6.06, 33.64], [-0.57, 8.22, 31.84], [1.61, 6.74, 31.82], [-2.73, 2.87, 31.88], [-0.45, 5.95, 31.76], [2.66, 6.05, 30.01], [0.59, 5.13, 29.81], [-1.75, 2.25, 29.98], [0.44, 2.85, 29.83], [-2.45, 5.41, 28.01], [-0.63, 3.42, 27.98], [-0.22, 5.58, 27.67], [-2.74, 3.11, 28.13], [0.17, 2.15, 26.3], [0.24, 4.36, 25.79], [-5.63, 5.23, 48.59], [-1.58, 9.19, 48.97], [-4.81, 11.38, 47.16], [-2.68, 9.82, 47.14], [-6.95, 6.02, 47.05], [-4.7, 9.1, 47.17], [-1.65, 9.07, 45.34], [-3.8, 8.34, 45.23], [-5.9, 5.25, 45.19], [-3.78, 6.06, 45.09], [-6.97, 8.3, 43.29], [-4.81, 6.79, 43.29], [-4.81, 8.99, 43.29], [-6.89, 6.04, 43.29], [-3.78, 6.05, 41.48], [-5.91, 5.28, 41.38], [-3.76, 8.32, 41.38], [-1.63, 9.1, 41.28], [-4.82, 11.34, 39.47], [-2.66, 9.83, 39.47], [-6.96, 5.95, 39.47], [-4.74, 9.08, 39.47], [-1.63, 9.1, 37.66], [-3.76, 8.32, 37.56], [-5.91, 5.28, 37.56], [-3.78, 6.06, 37.46], [-6.97, 8.3, 35.65], [-4.81, 6.79, 35.65], [-4.81, 8.99, 35.65], [-6.89, 6.04, 35.65], [-3.78, 6.05, 33.84], [-5.91, 5.28, 33.74], [-3.76, 8.32, 33.74], [-1.63, 9.1, 33.64], [-4.76, 11.43, 31.83], [-2.62, 9.88, 31.83], [-6.89, 6.0, 31.81], [-4.71, 9.16, 31.86], [-1.59, 9.15, 30.03], [-3.76, 8.48, 29.94], [-5.69, 5.33, 29.96], [-3.59, 6.21, 29.81], [-7.02, 8.07, 28.06], [-4.64, 6.97, 28.03], [-4.97, 9.17, 28.14], [-6.5, 5.9, 27.92], [-3.33, 6.72, 26.27], [-3.51, 8.96, 26.45]], "relaxed_positions_A": [[-4.31, 5.62, 7.76], [-2.15, 10.49, 7.03], [-2.15, 9.14, 9.29], [-4.31, 7.61, 9.4], [-4.3, 12.16, 11.55], [-2.15, 10.63, 11.5], [-2.15, 9.13, 13.67], [-4.3, 7.61, 13.67], [-4.3, 6.09, 15.82], [-2.15, 10.65, 15.82], [-2.15, 9.13, 17.97], [-4.3, 7.61, 17.97], [-4.34, 6.1, 20.15], [-2.16, 10.6, 20.17], [-2.32, 9.2, 22.44], [-4.36, 7.51, 22.38], [-4.31, 5.69, 24.37], [-2.38, 10.56, 24.72], [-4.31, 11.7, 7.76], [2.15, 4.4, 7.03], [2.15, 3.06, 9.29], [-0.0, 1.53, 9.4], [0.0, 6.07, 11.55], [2.15, 4.55, 11.5], [-6.45, 9.13, 13.67], [0.0, 1.52, 13.67], [0.0, 0.0, 15.82], [2.15, 4.56, 15.82], [2.15, 3.04, 17.97], [0.0, 1.52, 17.97], [-8.56, 6.08, 20.12], [2.17, 4.6, 20.11], [-6.37, 9.22, 22.3], [0.12, 1.57, 22.24], [0.07, 0.36, 24.57], [2.32, 4.75, 24.41], [-0.01, 5.62, 7.76], [-2.15, 4.4, 7.03], [-2.15, 3.06, 9.29], [-0.0, 7.61, 9.4], [-4.3, 6.07, 11.55], [-2.15, 4.55, 11.5], [-2.15, 3.04, 13.67], [0.0, 7.61, 13.67], [0.0, 6.09, 15.82], [-2.15, 4.56, 15.82], [-2.15, 3.04, 17.97], [0.0, 7.61, 17.97], [-0.02, 6.09, 20.1], [-2.17, 4.58, 20.06], [-2.08, 2.96, 22.11], [-0.08, 7.73, 22.18], [-0.06, 5.76, 23.77], [-2.12, 4.25, 24.31], [-1.32, 2.17, 48.59], [2.73, 6.13, 48.96], [-0.5, 8.32, 47.16], [1.63, 6.76, 47.14], [-2.64, 2.96, 47.05], [-0.39, 6.04, 47.17], [2.66, 6.01, 45.34], [0.51, 5.28, 45.22], [-1.59, 2.19, 45.18], [0.53, 3.0, 45.09], [-2.66, 5.24, 43.29], [-0.5, 3.73, 43.29], [-0.49, 5.94, 43.28], [-2.58, 2.98, 43.29], [0.53, 3.0, 41.48], [-1.6, 2.22, 41.37], [0.56, 5.26, 41.37], [2.68, 6.04, 41.27], [-0.5, 8.29, 39.47], [1.65, 6.77, 39.46], [-2.65, 2.89, 39.46], [-0.42, 6.02, 39.47], [2.68, 6.04, 37.66], [0.55, 5.26, 37.55], [-1.59, 2.22, 37.55], [0.53, 3.0, 37.45], [-2.66, 5.24, 35.65], [-0.5, 3.73, 35.64], [-0.49, 5.94, 35.64], [-2.58, 2.98, 35.64], [0.53, 3.0, 33.83], [-1.6, 2.22, 33.73], [0.56, 5.26, 33.73], [2.68, 6.04, 33.63], [-0.56, 8.21, 31.82], [1.62, 6.74, 31.82], [-2.72, 2.86, 31.88], [-0.44, 5.95, 31.77], [2.66, 6.04, 30.02], [0.6, 5.12, 29.83], [-1.74, 2.25, 29.98], [0.45, 2.85, 29.84], [-2.47, 5.37, 27.99], [-0.62, 3.41, 27.99], [-0.23, 5.58, 27.69], [-2.73, 3.08, 28.13], [0.18, 2.19, 26.29], [0.28, 4.39, 25.82], [-5.62, 5.22, 48.59], [-1.57, 9.17, 48.96], [-4.8, 11.36, 47.16], [-2.67, 9.8, 47.14], [-6.94, 6.01, 47.05], [-4.69, 9.08, 47.17], [-1.64, 9.06, 45.34], [-3.79, 8.32, 45.22], [-5.89, 5.23, 45.18], [-3.77, 6.04, 45.09], [-6.96, 8.29, 43.29], [-4.8, 6.77, 43.29], [-4.8, 8.98, 43.28], [-6.88, 6.02, 43.29], [-3.77, 6.04, 41.48], [-5.9, 5.26, 41.37], [-3.75, 8.3, 41.37], [-1.62, 9.09, 41.27], [-4.81, 11.33, 39.47], [-2.65, 9.81, 39.46], [-6.95, 5.94, 39.46], [-4.73, 9.07, 39.47], [-1.62, 9.08, 37.66], [-3.75, 8.31, 37.55], [-5.9, 5.26, 37.55], [-3.77, 6.04, 37.45], [-6.96, 8.29, 35.65], [-4.8, 6.77, 35.64], [-4.8, 8.98, 35.64], [-6.88, 6.02, 35.64], [-3.77, 6.04, 33.83], [-5.9, 5.26, 33.73], [-3.75, 8.3, 33.73], [-1.62, 9.09, 33.63], [-4.76, 11.42, 31.82], [-2.62, 9.87, 31.83], [-6.89, 5.99, 31.81], [-4.71, 9.15, 31.85], [-1.58, 9.15, 30.03], [-3.76, 8.47, 29.94], [-5.69, 5.32, 29.95], [-3.59, 6.21, 29.82], [-7.0, 8.09, 28.04], [-4.63, 6.97, 28.03], [-4.94, 9.18, 28.13], [-6.52, 5.92, 27.93], [-3.33, 6.7, 26.27], [-3.51, 8.92, 26.43]], "largest_force_eV_per_A": 0.031}, "notes_on_the_results": {"warnings": ["Cu₃VS₄'s bare levels, and so the dipole, are those of its partly filled plane, and may be far from a real surface's. So may the line-up, where the crystals hardly bond.", "Alone, the slab of Cu₃VS₄ has rearranged, moving an atom of Cu by 4.0 Å. Its bare levels are that slab's, and the work is measured against it.", "The joined cell is the search's own, and wasn't started again from the lower bare film, so it may not be the lowest. A lower one would have a higher work, and could have another line-up and dipole.", "The comparison with measurements had each search's own bare slabs and joined cell, so it doesn't test a work that is found this way."], "why_null": "Values of valence_offset_eV, conduction_offset_eV, interface_dipole_eV and alignment that aren't known to be sound are left out."}, "run_times": ["structure search with the learned potential PET-MAD and D3 (150 atoms): 238 s on 16 vCPUs (AMD EPYC).", "r²SCAN+rVV10 potentials and edges of a bulk crystal in our DFT code, 2 runs (2 to 8 atoms): 4 to 8 s each on 16 vCPUs (AMD EPYC).", "HSE06 band edges of a bulk crystal in our DFT code, 2 runs (2 to 8 atoms): 13 to 26 s each on 16 vCPUs (AMD EPYC, Intel Xeon).", "r²SCAN+rVV10 relaxation of a slab in our DFT code, 3 runs (54 to 150 atoms): 29 to 709 s each on 16 vCPUs (AMD EPYC, Intel Xeon).", "r²SCAN+rVV10 single point of a slab in our DFT code, 3 runs (54 to 150 atoms): 29 to 172 s each on 16 vCPUs (AMD EPYC, Intel Xeon).", "r²SCAN+rVV10 relaxation of the film that starts from the table's slab in our DFT code (96 atoms): 76 s on 16 vCPUs (Intel Xeon).", "r²SCAN+rVV10 single point of the film that starts from the table's slab in our DFT code (96 atoms): 264 s on 16 vCPUs (Intel Xeon).", "HSE06 band edges of ZnTe, at listed points and over the zone, in our DFT code (2 atoms): 11 s on 16 vCPUs (Intel Xeon).", "HSE06 band edges of Cu₃VS₄, at listed points and over the zone, in our DFT code (8 atoms): 15 s on 16 vCPUs (Intel Xeon)."]}